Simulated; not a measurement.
{"formula": "Na3POSe3", "space_group": "Cmc2_1", "property": "effective masses", "method": {"name": "r²SCAN without spin–orbit coupling or phonons, as the bare bands' conductivity masses, averaged over each edge's carriers at 300 K", "program": "The DFT code and BoltzTraP2 26.3.1", "known_error": "In our tests against HSE06 with spin–orbit coupling, r²SCAN's mean masses were 8% off for the electrons of 12 semiconductors and 13% off for the holes of nine, which were mostly too light."}, "notes": ["A carrier's mass is the harmonic mean over directions.", "The distance to the next band is the least at one k-point, among the states within 0.1 eV of the edge.", "The remaining notes are on the crystal's structure and ground state.", "The gap in r²SCAN is typically 20 to 30% too narrow, by our tests."], "structure": {"cell": {"a": 9.845, "b": 12.169, "c": 6.077}, "sites": [["Na", "4a", 0, 0.1454, 0], ["Na", "8b", 0.2001, 0.3844, 0.0728], ["P", "4a", 0, 0.2939, 0.4425], ["O", "4a", 0, 0.3083, 0.1921], ["Se", "4a", 0, 0.1144, 0.5181], ["Se", "8b", 0.1854, 0.367, 0.5848]], "relaxed_in": "r²SCAN", "starting_structure": "a guess, made by putting other elements into another crystal's structure, and relaxing or resizing it with learned potentials"}, "values": {"electron_mass_mₑ": 0.46, "electron_masses_by_direction_mₑ": {"along b": 0.34, "along a": 0.35, "along c": 1.4}, "electron_density_of_states_mass_mₑ": 0.52, "effective_density_of_conduction_states_at_300_K_per_cm3": 9.3e+18, "conduction_bottom_at": "Γ", "distance_to_the_next_conduction_band_eV": 0.13, "hole_mass_mₑ": 3.0, "hole_masses_by_direction_mₑ": {"along b": 1.7, "along a": 3.0, "along c": 11}, "hole_density_of_states_mass_mₑ": 5.3, "effective_density_of_valence_states_at_300_K_per_cm3": 3.1e+20, "valence_top_at": "Γ", "distance_to_the_next_valence_band_eV": 0.0}, "ground_state": {"method": "r²SCAN", "program": "dft", "energy_above_hull_meV_per_atom": 0, "magnetic_order": "none"}, "run_times": {"this_property": ["r²SCAN single point with band energies, 6 runs (16 atoms, 32 k-points): from 15 s (bands at 39 k-points) to 41 s (bands at 320 k-points) on 16 vCPUs (Intel Xeon), summing to 2.7 min.", "BoltzTraP2, band interpolation and Boltzmann transport (16 atoms, 7 bands, 516 irreducible k-points): 13 s on 4 vCPUs (AMD EPYC).", "Together these used 44 vCPU-minutes."]}}